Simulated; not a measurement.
{"title": "P dissolved in Ni, between its sites and at its vacancies", "series": ["Light impurities in Ni, at vacancies", "Light impurities in Ni, between the sites", "P in elemental metals, at vacancies", "P in elemental metals, between the sites"], "method": "Plane-wave PAW DFT in VASP 6.6.1, in a neutral periodic cell of the ideal crystal, of fixed size, with no spin–orbit coupling. The crystal is treated as wholly ferromagnetic, even above its Curie point, and RPBE leads since r²SCAN overstates such metals' magnetism. No other magnetic order was tried. The learned potentials PET-OMat-S 1.0 and PET-MAD-S 1.6 proposed structures and shaped the optimiser's steps, and give none of the values. RPBE relaxed them with quicker settings: a coarse 2×2×2 k-mesh, a smearing of 0.2 eV, a cutoff of 400 eV, and softer PAW datasets, some with fewer semicore shells. Those also gave the guest's force constants, by central differences with the host held still. Its final energies are single points at 500 eV, with the recommended or harder datasets, on a 6×6×6 mesh in the coarse mesh's density (Harris's energy), extrapolated from a smearing of 0.1 eV to none. For those each structure was given any symmetry that it had within 0.1 Å, and stretched to those datasets' lattice, which was relaxed at 800 eV. r²SCAN and PBEsol gave single points at those structures on the coarse mesh, stretched to each one's own lattice, and take RPBE's correction for the mesh and its force constants. Each relaxed its own gases and elements.", "search": "Each potential relaxed the guest from starts all over the crystal and within 2.8 Å of each vacancy, and shook the lowest forms. RPBE screened the unlike low ones by single points, and relaxed the likeliest. A lower form can be missed, and the guest meets no other defect or guest. Twenty random cases were searched again, harder and from another seed but with the same potentials. They gave no lower interstitial, and one trap that was 0.04 eV lower. ", "definitions": "A solution energy is that of putting one guest atom in the crystal, in the lowest form found, and is positive where that costs energy. It's static unless it has the zero-point energies, of the guest and the gas alone. At a vacancy the guest may take the empty site or lie beside it, and the removed atom joins the host. A binding energy is that gained when an interstitial guest meets a vacancy that is already there. A solubility is the guests per host atom in equilibrium with 1 bar of each named gas, for an ideal gas and guests that don't meet. Above about −2 it only says how far the guest's activity must fall for the solution to be dilute, and any compound that the guest forms with the host would cap it. Values at a temperature count the guest's own harmonic vibrations and its equivalent places, but not the host's vibrations, expansion, melting or changes of phase, which can be worth a decade or two. A relaxation volume is the defect's swelling of the crystal at a fixed shape: the rise in the cell's pressure times its volume, over the bulk modulus for an even scaling of the perfect crystal. A free crystal's can differ much where the crystal is anisotropic or its atoms shift under pressure, and a small one even in sign. The strain energy is roughly what the even swelling would release, and hasn't been taken off.", "known_errors": "We found no sound measurement for this sort of guest and host, so these values are unchecked. In tests, a still finer mesh moved solution and binding energies by up to 0.07 eV (6%) in eight cases, harder datasets at 600 eV by up to 0.04 eV (1%) in six, and a self-consistent density moved five solution energies by up to 0.03 eV (1%). Seventeen metals' vacancies were within 3% of a second program's. The fine mesh's own correction can be 0.6 eV (20 to 60%), so the other methods, which borrow it, aren't wholly independent. The cell's size wasn't tested. Relaxation volumes come from the coarse mesh, and were up to 12% off for five interstitials, and probably about 20% for copper's vacancy, though one doubtful test gave 50%.", "host": {"name": "Ni", "structure": "face-centred cubic", "space_group": "Fm-3m (225)", "RPBE lattice constants, Å": [3.554, 3.554, 3.554], "RPBE bulk modulus, under a uniform stretch with no relaxation, GPa": 175, "supercell": "108 sites, about 10 Å or more from their images", "moment, μB per atom": {"RPBE": 0.66, "r²SCAN": 0.73, "PBEsol": 0.61}}, "forms": {"as an interstitial": {"solution energy, eV": {"from P₂ gas": {"static": {"RPBE": 0.41, "r²SCAN": 0.84, "PBEsol": 0.09}, "with zero-point energies": {"RPBE": 0.47, "r²SCAN": 0.89, "PBEsol": 0.15}}, "from PH₃, leaving H₂": {"static": {"RPBE": 1.22, "r²SCAN": 1.81, "PBEsol": 1.16}, "with zero-point energies": {"RPBE": 1.07, "r²SCAN": 1.65, "PBEsol": 1.01}}}, "agreement": "RPBE, r²SCAN and PBEsol put the static solution energy from P₂ gas from 0.09 to 0.84 eV, a spread of 183% of RPBE's value.", "log₁₀ of the solubility in this form": {"under P₂": {"100 °C": {"RPBE": -11.1, "r²SCAN": -16.9, "PBEsol": -6.8}, "400 °C": {"RPBE": -8.4, "r²SCAN": -11.6, "PBEsol": -6.0}, "800 °C": {"RPBE": -7.1, "r²SCAN": -9.1, "PBEsol": -5.6}}, "under PH₃ and H₂": {"100 °C": {"RPBE": -15.3, "r²SCAN": -23.2, "PBEsol": -14.5}, "400 °C": {"RPBE": -8.3, "r²SCAN": -12.7, "PBEsol": -7.9}, "800 °C": {"RPBE": -4.9, "r²SCAN": -7.6, "PBEsol": -4.6}}}, "RPBE's lowest form": {"form": "The guest lies 1.78 Å from the nearest site, which is one of Ni.", "guest's nearest atoms' distances, Å": {"Ni": [2.06, 2.06, 2.06, 2.06, 2.06, 2.06]}, "guest's Bader charge, e": -0.07, "guest's Bader volume, Å³": 11.0, "guest's moment, μB": 0.0, "change in the cell's moment, μB": -3.3, "quanta of the guest's vibrations, meV": [53, 53, 53], "relaxation volume, Å³": 18.8, "strain energy of the fixed cell, eV": 0.16, "atoms around the guest (x y z from it, Å)": "Ni 0.00 0.00 -2.06; Ni 0.00 0.00 2.06; Ni -2.06 0.00 0.00; Ni 2.06 0.00 0.00; Ni 0.00 -2.06 0.00; Ni 0.00 2.06 0.00; Ni -1.80 -1.80 -1.80; Ni -1.80 1.80 -1.80; Ni 1.80 -1.80 -1.80; Ni 1.80 1.80 -1.80; Ni -1.80 -1.80 1.80; Ni -1.80 1.80 1.80; Ni 1.80 -1.80 1.80; Ni 1.80 1.80 1.80"}}, "at a vacancy": {"lone vacancy's formation energy, eV": {"RPBE": 1.36, "r²SCAN": 1.52, "PBEsol": 1.6}, "solution energy, with the making of the vacancy, eV": {"from P₂ gas": {"static": {"RPBE": -1.5, "r²SCAN": -1.66, "PBEsol": -2.51}, "with zero-point energies": {"RPBE": -1.49, "r²SCAN": -1.66, "PBEsol": -2.5}}, "from PH₃, leaving H₂": {"static": {"RPBE": -0.69, "r²SCAN": -0.69, "PBEsol": -1.44}, "with zero-point energies": {"RPBE": -0.89, "r²SCAN": -0.9, "PBEsol": -1.64}}}, "binding energy, eV": {"static": {"RPBE": 3.27, "r²SCAN": 4.02, "PBEsol": 4.2}, "with zero-point energies": {"RPBE": 3.32, "r²SCAN": 4.07, "PBEsol": 4.25}}, "agreement": "RPBE, r²SCAN and PBEsol put the static binding energy from 3.27 to 4.20 eV, a spread of 28% of RPBE's value.", "log₁₀ of the vacancies per host atom that would trap half of the guests": {"100 °C": {"RPBE": -45.6, "r²SCAN": -55.7, "PBEsol": -58.1}, "400 °C": {"RPBE": -25.8, "r²SCAN": -31.4, "PBEsol": -32.8}, "800 °C": {"RPBE": -16.7, "r²SCAN": -20.2, "PBEsol": -21.0}}, "log₁₀ of the solubility in this form, with vacancies in equilibrium": {"under P₂": {"100 °C": {"RPBE": 16.1, "r²SCAN": 18.3, "PBEsol": 29.8}, "400 °C": {"RPBE": 7.2, "r²SCAN": 8.5, "PBEsol": 14.8}, "800 °C": {"RPBE": 3.2, "r²SCAN": 4.0, "PBEsol": 7.9}}, "under PH₃ and H₂": {"100 °C": {"RPBE": 11.9, "r²SCAN": 12.0, "PBEsol": 22.1}, "400 °C": {"RPBE": 7.3, "r²SCAN": 7.4, "PBEsol": 13.0}, "800 °C": {"RPBE": 5.4, "r²SCAN": 5.4, "PBEsol": 8.9}}}, "in RPBE": {"form": "The guest is on a site of Ni, 0.0 Å from its centre.", "guest's nearest atoms' distances, Å": {"Ni": [2.49, 2.49, 2.49, 2.49, 2.49, 2.49, 2.49, 2.49, 2.49, 2.49, 2.49, 2.49]}, "guest's Bader charge, e": -0.35, "guest's Bader volume, Å³": 13.5, "guest's moment, μB": 0.01, "change in the cell's moment, μB": -3.1, "quanta of the guest's vibrations, meV": [20, 20, 20], "relaxation volume, Å³": -1.8, "strain energy of the fixed cell, eV": 0.0, "atoms around the guest (x y z from it, Å)": "Ni -1.76 -1.76 0.00; Ni -1.76 1.76 0.00; Ni 1.76 -1.76 0.00; Ni 1.76 1.76 0.00; Ni 0.00 -1.76 -1.76; Ni 0.00 1.76 -1.76; Ni -1.76 0.00 -1.76; Ni 1.76 0.00 -1.76; Ni 0.00 -1.76 1.76; Ni 0.00 1.76 1.76; Ni -1.76 0.00 1.76; Ni 1.76 0.00 1.76"}}}, "run_times": ["a perfect crystal, relaxed in r²SCAN in VASP, 2 runs (1 atoms): 64 to 125 s each on 32 vCPUs (AMD EPYC).", "a perfect crystal, relaxed in PBEsol in VASP, 2 runs (1 atoms): 43 to 77 s each on 32 vCPUs (AMD EPYC, Intel Xeon).", "a perfect crystal, relaxed in RPBE in VASP, 3 runs (1 atoms): 54 to 93 s each on 32 vCPUs (AMD EPYC).", "a reference gas, relaxed in r²SCAN in VASP, with its vibrations, 3 runs (2 to 4 atoms): 186 to 377 s each on 16 vCPUs (AMD EPYC).", "a reference gas, relaxed in PBEsol in VASP, with its vibrations, 3 runs (2 to 4 atoms): 65 to 195 s each on 16 vCPUs (AMD EPYC, Intel Xeon).", "a reference gas, relaxed in RPBE in VASP, with its vibrations, 3 runs (2 to 4 atoms): 90 to 153 s each on 16 vCPUs (AMD EPYC).", "single points in RPBE in VASP, with Bader charges by critic2, and RPBE's levels on the fine mesh, 5 runs (107 to 109 atoms): 2,153 to 5,274 s each on 32 vCPUs (AMD EPYC, Intel Xeon).", "a r²SCAN single point in VASP, on the coarse mesh, 5 runs (107 to 109 atoms): 2,967 to 6,547 s each on 16 vCPUs (AMD EPYC).", "a PBEsol single point in VASP, on the coarse mesh, 5 runs (107 to 109 atoms): 1,478 to 3,002 s each on 16 vCPUs (AMD EPYC, Intel Xeon).", "a search for forms and paths with the learned potential PET-OMat-S 1.0, which only proposes structures (109 atoms): 142 s on 8 vCPUs (AMD EPYC).", "a search for forms and paths with the learned potential PET-MAD-S 1.6, which only proposes structures (109 atoms): 480 s on 8 vCPUs (AMD EPYC).", "the choice of the next runs, with any further paths from the learned potential PET-OMat-S 1.0, 3 runs: 2 s each on 4 vCPUs (AMD EPYC, Intel Xeon).", "a RPBE single point in VASP, to screen a proposed structure, 3 runs (109 atoms): 1,098 to 1,646 s each on 16 vCPUs (AMD EPYC, Intel Xeon).", "a RPBE relaxation in VASP, with the guest's force constants, 2 runs (108 to 109 atoms): 2,661 to 3,145 s each on 32 vCPUs (AMD EPYC).", "a RPBE search for a saddle in VASP, with the guest's force constants and a descent to its ends (109 atoms): 16,532 s on 32 vCPUs (AMD EPYC).", "a search for single sites' forms with the learned potential PET-MAD-S 1.6, which only proposes structures (107 atoms): 148 s on 4 vCPUs (AMD EPYC).", "a search for single sites' forms with the learned potential PET-OMat-S 1.0, which only proposes structures (107 atoms): 85 s on 4 vCPUs (AMD EPYC).", "a RPBE relaxation in VASP (107 atoms): 1,691 s on 32 vCPUs (AMD EPYC).", "a search for the guest's forms at a vacancy with the learned potential PET-OMat-S 1.0, which only proposes structures (108 atoms): 123 s on 8 vCPUs (AMD EPYC).", "a search for the guest's forms at a vacancy with the learned potential PET-MAD-S 1.6, which only proposes structures (108 atoms): 235 s on 8 vCPUs (AMD EPYC)."]}